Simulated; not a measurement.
{"material": "I4/mmm OsAl₂(001) on I-42d MgSiAs₂(110)", "family": "junctions of semiconductors and insulators", "design": {"substrate": "MgSiAs2", "film": "OsAl2", "fit": 1}, "method": "One abrupt interface between two stoichiometric slabs in vacuum, at 0 K, with the film strained to the substrate. Indices are on the axes of each space group's standard setting. Each crystal was relaxed beforehand in r²SCAN+rVV10 in VASP. The learned potential PET-MAD ranked its faces and endings, and with D3 chose the arrangement, and but for magnetic metals and some other magnets set the film's thinning and inner displacements and each slab's far face, which DFT holds as they are. r²SCAN+rVV10 in our DFT code (PAW, 480 eV, dipole correction) relaxed up to 6 Å on each side of the interface, and the same atoms of each slab alone, for up to three pairs of endings. The values are those of the pair with the highest work of separation less the cost of its two cuts, which is the potential's less what the bare slabs gain in DFT. Band edges are those of the unstrained bulk crystals in HSE06, plus any spin–orbit shift from r²SCAN in VASP, lined up by the atoms' potentials in each slab's middle, and followed to the interface along any field there.", "check_against_measurements": {"summary": "The valence offsets were compared with published measurements on 103 pairs, whatever face was measured, and the conduction offsets on 40, many of them derived from measured gaps. They were 0.91 and 0.93 eV off (root mean square). Half of the valence offsets were within 0.38 eV, but 19 missed by over 1 eV, and the worst by 3.9 eV. Sorted afterwards, those with a face that is said to be made neutral by a partly filled plane, or with a warning of a field, did no better than predicting no change, and those with a gap of over 6 eV were about 1.2 eV off. The work and the dipole are unchecked. About a fifth of the library was added after this comparison: most of its magnets, ordered alloys and semimetals, every crystal of over 24 atoms, and those with Pr, Nd or a noble gas.", "properties": {"valence offset": {"bar": "missed, with a mean error in a change of 0.92 eV, against a bar of 0.35 and 1.76 for predicting no change", "least_change_taken_as_resolved": "0.95 eV"}, "conduction offset": {"bar": "missed, with a mean error in a change of 0.70 eV, against a bar of 0.35 and 1.42 for predicting no change", "least_change_taken_as_resolved": "0.95 eV"}}}, "known_limit": "Our DFT code often warns that a k-mesh, which is shifted off Γ, lacks the crystal's symmetry. For 107 bulk crystals with that warning, the HSE06 gaps were within 0.1 eV of VASP's. Its effect on the slabs is untested.", "warnings": ["Nothing tests how far the two crystals would react in time, or whether this interface could be grown. Other faces, endings or oxygen contents can give very different values."], "caution": "Some of these results are doubtful; see the notes after them.", "substrate": {"formula": "MgSiAs2", "space_group": "I-42d", "lattice_lengths_A": [5.901, 5.901, 10.67], "face": "(110)", "cells_in_the_ending": 1, "outer_planes_before_relaxing": "MgSiAs, As at 0.3 Å, MgSiAs at 2.2 Å, As at 2.4 Å", "on_the_relaxed_bare_face": "each element's outermost atom lies at a depth of 0.0 Å for As, 0.8 Å for Mg and 0.9 Å for Si", "hse06_gap_eV": 1.76, "r2scan_rvv10_gap_without_spin_orbit_coupling_eV": 1.47, "spin_orbit_coupling_included": true, "bare_ionisation_energy_eV": 5.51, "bare_electron_affinity_eV": 3.75}, "film": {"formula": "OsAl2", "space_group": "I4/mmm", "lattice_lengths_A": [3.149, 3.149, 8.285], "face": "(001)", "cells_in_the_ending": 1, "outer_planes_before_relaxing": "Al, Os at 1.3 Å, Al at 2.7 Å", "on_the_relaxed_bare_face": "each element's outermost atom lies at a depth of 0.0 Å for Al and 1.3 Å for Os", "note": "The lattice lengths are the unstrained crystal's, and the bare levels the strained film's.", "hse06_gap_eV": 1.03, "r2scan_rvv10_gap_without_spin_orbit_coupling_eV": 0.5, "spin_orbit_coupling_included": true, "bare_ionisation_energy_eV": 3.88, "bare_electron_affinity_eV": 2.85}, "fit": "9 cells of OsAl₂(001) on 2 of MgSiAs₂(110), with [1-20] along [1-11], in 89.0 Å² and 250 atoms; the film is strained by +4.3% and −4.4% in the plane and +0.5% along its normal", "values": {"valence_offset_eV": 0.57, "conduction_offset_eV": -0.15, "work_of_separation_J_per_m2": 1.62, "shortest_distance_across_A": 2.41, "interface_dipole_eV": -1.06, "alignment": "straddling (type I), with the lower conduction edge in OsAl₂ and the higher valence edge in OsAl₂"}, "standard_errors": {}, "definitions": {"valence_offset_eV": "The film's valence edge less the substrate's.", "conduction_offset_eV": "The film's conduction edge less the substrate's.", "work_of_separation_J_per_m2": "The energy to part the interface into two relaxed slabs, with the film still strained.", "shortest_distance_across_A": "The shortest distance between an atom of the substrate and one of the film.", "interface_dipole_eV": "How far joining raises the film's levels against the substrate's, from where a common vacuum level puts them."}, "search": ["the learned potential PET-MAD, with D3's dispersion, relaxed 32 placings, and has a work of separation of 1.54 J/m² for this one", "MgSiAs₂ ends, before relaxing and in one cell of its face, in MgSiAs, As at 0.3 Å, MgSiAs at 2.2 Å, As at 2.4 Å", "OsAl₂ ends, before relaxing and in one cell of its face, in Al, Os at 1.3 Å, Al at 2.7 Å"], "other_endings": [], "bonding": "shortest distance across 2.41 Å (Al–As, the film's atom first); contacts within 1.17 times their covalent radii and 0.7 Å of both atoms' shortest: Al–As 6.7 per nm² at 2.41–2.80 Å, Al–Si 2.2 per nm² at 2.47–2.48 Å, Al–Mg 2.2 per nm² at 2.84–2.89 Å, Os–Mg 1.1 per nm² at 3.02 Å", "structure": {"cell_A": [[6.773, 0.0, 0.0], [-3.263, 13.147, 0.0], [0.0, 0.0, 60.48]], "symbols": "As Mg Si As As Mg Si As As Mg Si As As Mg Si As As Mg Si As As Mg Si As As Mg Si As As Mg Si As As Mg Si As As Mg Si As As Mg Si As As Mg Si As As Mg Si As As Mg Si As As Mg Si As As Mg Si As As Mg Si As As Mg Si As As Mg Si As As Mg Si As As Mg Si As As Mg Si As Al Os Al Al Os Al Al Os Al Al Os Al Al Os Al Al Os Al Al Os Al Al Os Al Al Os Al Al Os Al Al Os Al Al Os Al Al Os Al Al Os Al Al Os Al Al Os Al Al Os Al Al Os Al Al Os Al Al Os Al Al Os Al Al Os Al Al Os Al Al Os Al Al Os Al Al Os Al Al Os Al Al Os Al Al Os Al Al Os Al Al Os Al Al Os Al Al Os Al Al Os Al Al Os Al Al Os Al Al Os Al Al Os Al Al Os Al Al Os Al Al Os Al Al Os Al Al Os Al Al Os Al Al Os Al Al Os Al Al Os Al Al Os Al Al Os Al Al Os Al Al Os Al Al Os Al Al Os Al Al Os Al", "substrate_atoms": 88, "positions_from_the_learned_potential_A": [[2.39, 0.63, 6.71], [2.84, 3.06, 7.5], [-2.77, 13.02, 7.59], [5.25, 4.17, 7.15], [5.78, 0.91, 9.04], [3.32, 0.01, 9.13], [-0.79, 3.27, 9.2], [1.44, 4.01, 9.44], [4.84, 3.98, 11.16], [3.49, 13.14, 11.32], [2.59, 3.29, 11.34], [2.43, 0.93, 11.45], [1.61, 4.23, 13.26], [-0.82, 3.29, 13.41], [3.39, -0.0, 13.41], [5.63, 0.7, 13.56], [2.24, 0.7, 15.34], [2.57, 3.29, 15.49], [0.0, 0.0, 15.49], [5.0, 4.23, 15.64], [5.81, 0.94, 17.43], [1.75, 6.57, 17.58], [-0.82, 3.29, 17.58], [1.43, 3.99, 17.73], [4.81, 3.99, 19.51], [0.0, 0.0, 19.66], [2.57, 3.29, 19.66], [2.43, 0.94, 19.82], [1.61, 4.23, 21.6], [-0.82, 3.29, 21.75], [3.39, -0.0, 21.75], [5.63, 0.7, 21.9], [2.26, 0.67, 23.68], [2.7, 3.23, 23.75], [-3.26, 13.14, 23.86], [5.1, 4.23, 24.04], [5.89, 0.95, 25.85], [1.74, 6.48, 25.77], [-0.58, 3.31, 25.93], [1.69, 3.92, 26.02], [5.19, 3.78, 28.04], [6.52, 0.56, 28.37], [2.76, 3.27, 28.05], [2.63, 0.9, 28.18], [0.76, 7.2, 6.71], [1.21, 9.64, 7.5], [-1.13, 6.44, 7.59], [3.62, 10.74, 7.15], [4.15, 7.48, 9.04], [1.69, 6.58, 9.13], [-2.43, 9.84, 9.2], [-0.2, 10.58, 9.44], [3.21, 10.55, 11.16], [5.12, 6.57, 11.32], [0.96, 9.86, 11.34], [0.8, 7.51, 11.45], [-0.02, 10.8, 13.26], [-2.45, 9.86, 13.41], [1.75, 6.57, 13.41], [4.0, 7.28, 13.56], [0.61, 7.28, 15.34], [0.94, 9.86, 15.49], [-1.63, 6.57, 15.49], [3.37, 10.8, 15.64], [4.18, 7.51, 17.43], [0.12, 13.15, 17.58], [-2.45, 9.86, 17.58], [-0.2, 10.56, 17.73], [3.18, 10.56, 19.51], [-1.63, 6.57, 19.66], [0.94, 9.86, 19.66], [0.8, 7.51, 19.82], [-0.02, 10.8, 21.6], [-2.45, 9.86, 21.75], [1.75, 6.57, 21.75], [4.0, 7.28, 21.9], [0.59, 7.32, 23.64], [0.85, 9.89, 23.86], [-1.62, 6.58, 23.81], [3.29, 10.81, 24.03], [4.06, 7.56, 25.66], [0.16, 13.13, 25.9], [4.23, 9.91, 25.98], [-0.3, 10.58, 26.1], [3.01, 10.1, 28.08], [4.98, 6.55, 27.79], [0.64, 9.56, 28.01], [0.65, 7.25, 27.9], [-2.38, 10.77, 53.77], [2.33, 11.5, 52.44], [-2.38, 10.77, 51.11], [2.33, 11.49, 49.64], [-2.39, 10.76, 48.33], [2.32, 11.49, 46.98], [-2.39, 10.76, 45.51], [2.32, 11.49, 44.16], [-2.39, 10.76, 42.81], [2.32, 11.49, 41.35], [-2.39, 10.76, 40.0], [2.32, 11.49, 38.65], [-2.39, 10.76, 37.18], [2.32, 11.49, 35.83], [-2.38, 10.77, 34.5], [2.37, 11.52, 32.99], [-2.34, 10.77, 31.75], [2.36, 11.4, 30.29], [6.18, 0.54, 53.77], [4.11, 1.27, 52.44], [6.18, 0.54, 51.11], [4.11, 1.27, 49.64], [6.17, 0.54, 48.33], [4.11, 1.27, 46.98], [6.17, 0.54, 45.51], [4.11, 1.27, 44.16], [6.17, 0.54, 42.81], [4.11, 1.27, 41.35], [6.17, 0.54, 40.0], [4.11, 1.27, 38.65], [6.17, 0.54, 37.18], [4.11, 1.27, 35.83], [6.17, 0.54, 34.55], [4.15, 1.23, 32.99], [6.18, 0.55, 31.38], [4.01, 1.23, 30.29], [4.7, 3.46, 53.77], [2.64, 4.19, 52.44], [4.7, 3.46, 51.11], [2.63, 4.19, 49.64], [4.69, 3.46, 48.33], [2.63, 4.19, 46.98], [4.69, 3.46, 45.51], [2.63, 4.19, 44.16], [4.69, 3.46, 42.81], [2.63, 4.19, 41.35], [4.69, 3.46, 40.0], [2.63, 4.19, 38.65], [4.69, 3.46, 37.18], [2.63, 4.19, 35.83], [4.68, 3.45, 34.5], [2.62, 4.23, 33.03], [4.64, 3.44, 31.79], [2.54, 4.23, 30.31], [3.22, 6.38, 53.77], [1.16, 7.11, 52.44], [3.22, 6.38, 51.11], [1.16, 7.11, 49.64], [3.22, 6.38, 48.33], [1.15, 7.11, 46.98], [3.22, 6.38, 45.51], [1.15, 7.11, 44.16], [3.22, 6.38, 42.81], [1.15, 7.11, 41.35], [3.22, 6.38, 40.0], [1.15, 7.11, 38.65], [3.22, 6.38, 37.18], [1.15, 7.11, 35.83], [3.21, 6.4, 34.51], [1.17, 7.11, 32.99], [3.23, 6.39, 31.65], [1.14, 7.08, 30.28], [1.75, 9.3, 53.77], [-0.32, 10.03, 52.44], [1.74, 9.3, 51.11], [-0.32, 10.03, 49.64], [1.74, 9.3, 48.33], [-0.32, 10.03, 46.98], [1.74, 9.3, 45.51], [-0.32, 10.03, 44.16], [1.74, 9.3, 42.81], [-0.32, 10.03, 41.35], [1.74, 9.3, 40.0], [-0.32, 10.03, 38.65], [1.74, 9.3, 37.18], [-0.32, 10.03, 35.83], [1.75, 9.31, 34.49], [-0.31, 10.01, 33.01], [1.75, 9.3, 31.76], [-0.28, 10.03, 30.28], [0.27, 12.23, 53.77], [-1.8, 12.96, 52.44], [0.27, 12.23, 51.11], [-1.8, 12.95, 49.64], [0.26, 12.23, 48.33], [-1.8, 12.96, 46.98], [0.26, 12.22, 45.51], [-1.8, 12.96, 44.16], [0.26, 12.22, 42.81], [-1.8, 12.95, 41.35], [0.26, 12.23, 40.0], [-1.8, 12.96, 38.65], [0.26, 12.22, 37.18], [-1.8, 12.96, 35.83], [0.27, 12.22, 34.49], [-1.84, 12.97, 33.0], [0.29, 12.2, 31.78], [-1.64, 12.95, 30.34], [2.05, 2.0, 53.77], [-0.01, 2.73, 52.44], [2.05, 2.0, 51.11], [-0.01, 2.73, 49.64], [2.05, 2.0, 48.33], [-0.02, 2.73, 46.98], [2.05, 2.0, 45.51], [-0.02, 2.73, 44.16], [2.05, 2.0, 42.81], [-0.02, 2.73, 41.35], [2.05, 2.0, 40.0], [-0.02, 2.73, 38.65], [2.05, 2.0, 37.18], [-0.02, 2.73, 35.83], [2.05, 2.0, 34.48], [-0.05, 2.7, 33.0], [2.03, 2.01, 31.83], [-0.11, 2.9, 30.3], [0.58, 4.92, 53.77], [5.28, 5.65, 52.44], [0.57, 4.92, 51.11], [5.28, 5.65, 49.64], [0.57, 4.92, 48.33], [5.28, 5.65, 46.98], [0.57, 4.92, 45.51], [5.28, 5.65, 44.16], [0.57, 4.92, 42.81], [5.28, 5.65, 41.35], [0.57, 4.92, 40.0], [5.28, 5.65, 38.65], [0.57, 4.92, 37.18], [5.28, 5.65, 35.83], [0.56, 4.92, 34.5], [5.26, 5.66, 33.04], [0.55, 4.92, 31.77], [5.31, 5.53, 30.41], [-0.9, 7.84, 53.77], [3.81, 8.57, 52.44], [-0.9, 7.84, 51.11], [3.8, 8.57, 49.64], [-0.91, 7.84, 48.33], [3.8, 8.57, 46.98], [-0.91, 7.84, 45.51], [3.8, 8.57, 44.16], [-0.91, 7.84, 42.81], [3.8, 8.57, 41.35], [-0.91, 7.84, 40.0], [3.8, 8.57, 38.65], [-0.91, 7.84, 37.18], [3.8, 8.57, 35.83], [-0.9, 7.84, 34.5], [3.81, 8.57, 32.99], [-0.92, 7.84, 31.74], [3.77, 8.69, 30.26]], "relaxed_positions_A": [[2.39, 0.63, 6.71], [2.84, 3.06, 7.5], [-2.77, 13.02, 7.59], [5.25, 4.17, 7.15], [5.78, 0.91, 9.04], [3.32, 0.01, 9.13], [-0.79, 3.27, 9.2], [1.44, 4.01, 9.44], [4.84, 3.98, 11.16], [3.49, 13.14, 11.32], [2.59, 3.29, 11.34], [2.43, 0.93, 11.45], [1.61, 4.23, 13.26], [-0.82, 3.29, 13.41], [3.39, 0.0, 13.41], [5.63, 0.7, 13.56], [2.24, 0.7, 15.34], [2.57, 3.29, 15.49], [0.0, 0.0, 15.49], [5.0, 4.23, 15.64], [5.81, 0.94, 17.43], [1.75, 6.57, 17.58], [-0.82, 3.29, 17.58], [1.43, 3.99, 17.73], [4.81, 3.99, 19.51], [0.0, 0.0, 19.66], [2.57, 3.29, 19.66], [2.43, 0.94, 19.82], [1.61, 4.23, 21.6], [-0.82, 3.29, 21.75], [3.39, 0.0, 21.75], [5.63, 0.7, 21.9], [2.26, 0.66, 23.69], [2.71, 3.22, 23.75], [-3.26, 13.12, 23.85], [5.11, 4.22, 24.04], [5.89, 0.92, 25.83], [1.7, 6.47, 25.8], [-0.57, 3.28, 25.91], [1.69, 3.91, 25.99], [5.2, 3.76, 28.03], [6.53, 0.55, 28.39], [2.76, 3.3, 28.04], [2.65, 0.91, 28.22], [0.76, 7.2, 6.71], [1.21, 9.64, 7.5], [-1.13, 6.44, 7.59], [3.62, 10.74, 7.15], [4.15, 7.48, 9.04], [1.69, 6.58, 9.13], [-2.43, 9.84, 9.2], [-0.2, 10.58, 9.44], [3.21, 10.55, 11.16], [5.12, 6.57, 11.32], [0.96, 9.86, 11.34], [0.8, 7.51, 11.45], [-0.02, 10.8, 13.26], [-2.45, 9.86, 13.41], [1.75, 6.57, 13.41], [4.0, 7.28, 13.56], [0.61, 7.28, 15.34], [0.94, 9.86, 15.49], [-1.63, 6.57, 15.49], [3.37, 10.8, 15.64], [4.18, 7.51, 17.43], [0.12, 13.15, 17.58], [-2.45, 9.86, 17.58], [-0.2, 10.56, 17.73], [3.18, 10.56, 19.51], [-1.63, 6.57, 19.66], [0.94, 9.86, 19.66], [0.8, 7.51, 19.82], [-0.02, 10.8, 21.6], [-2.45, 9.86, 21.75], [1.75, 6.57, 21.75], [4.0, 7.28, 21.9], [0.58, 7.32, 23.65], [0.85, 9.89, 23.87], [-1.63, 6.57, 23.81], [3.28, 10.8, 24.01], [4.04, 7.56, 25.65], [0.14, 13.12, 25.92], [4.22, 9.91, 25.98], [-0.32, 10.56, 26.08], [2.99, 10.11, 28.12], [5.04, 6.46, 27.69], [0.6, 9.57, 28.01], [0.67, 7.24, 27.98], [-2.38, 10.79, 53.8], [2.33, 11.52, 52.46], [-2.38, 10.79, 51.14], [2.33, 11.51, 49.67], [-2.38, 10.78, 48.36], [2.33, 11.51, 47.01], [-2.38, 10.78, 45.54], [2.33, 11.52, 44.19], [-2.38, 10.78, 42.84], [2.33, 11.51, 41.37], [-2.38, 10.78, 40.03], [2.33, 11.51, 38.68], [-2.38, 10.78, 37.21], [2.33, 11.52, 35.86], [-2.37, 10.79, 34.51], [2.37, 11.55, 33.03], [-2.33, 10.78, 31.8], [2.34, 11.41, 30.34], [6.18, 0.56, 53.8], [4.12, 1.29, 52.46], [6.18, 0.56, 51.14], [4.11, 1.29, 49.67], [6.18, 0.56, 48.36], [4.11, 1.29, 47.01], [6.18, 0.56, 45.54], [4.11, 1.29, 44.19], [6.18, 0.56, 42.84], [4.11, 1.29, 41.37], [6.18, 0.56, 40.03], [4.11, 1.29, 38.68], [6.18, 0.56, 37.21], [4.11, 1.29, 35.86], [6.18, 0.56, 34.58], [4.17, 1.24, 33.02], [6.2, 0.59, 31.4], [4.03, 1.23, 30.31], [4.7, 3.48, 53.8], [2.64, 4.21, 52.46], [4.7, 3.48, 51.14], [2.64, 4.21, 49.67], [4.7, 3.48, 48.36], [2.64, 4.21, 47.01], [4.7, 3.48, 45.54], [2.64, 4.21, 44.19], [4.7, 3.48, 42.84], [2.63, 4.21, 41.37], [4.7, 3.48, 40.03], [2.64, 4.21, 38.68], [4.7, 3.48, 37.21], [2.64, 4.21, 35.86], [4.69, 3.47, 34.51], [2.61, 4.27, 33.06], [4.62, 3.46, 31.81], [2.55, 4.27, 30.3], [3.23, 6.4, 53.8], [1.16, 7.13, 52.46], [3.22, 6.4, 51.14], [1.16, 7.13, 49.67], [3.22, 6.4, 48.36], [1.16, 7.13, 47.01], [3.22, 6.4, 45.54], [1.16, 7.13, 44.19], [3.22, 6.4, 42.84], [1.16, 7.13, 41.37], [3.22, 6.4, 40.03], [1.16, 7.13, 38.68], [3.22, 6.4, 37.21], [1.16, 7.13, 35.86], [3.21, 6.42, 34.53], [1.16, 7.12, 33.04], [3.22, 6.41, 31.69], [1.14, 7.12, 30.34], [1.75, 9.32, 53.8], [-0.32, 10.05, 52.46], [1.75, 9.33, 51.14], [-0.32, 10.05, 49.67], [1.74, 9.32, 48.36], [-0.32, 10.05, 47.01], [1.74, 9.32, 45.54], [-0.32, 10.05, 44.19], [1.74, 9.32, 42.84], [-0.32, 10.05, 41.37], [1.74, 9.32, 40.03], [-0.32, 10.05, 38.68], [1.74, 9.32, 37.21], [-0.32, 10.05, 35.86], [1.75, 9.32, 34.51], [-0.29, 10.04, 33.06], [1.75, 9.32, 31.79], [-0.27, 10.08, 30.28], [0.27, 12.25, 53.8], [-1.79, 12.98, 52.46], [0.27, 12.25, 51.14], [-1.8, 12.98, 49.67], [0.27, 12.25, 48.36], [-1.8, 12.98, 47.01], [0.26, 12.24, 45.54], [-1.8, 12.98, 44.19], [0.26, 12.25, 42.84], [-1.8, 12.97, 41.37], [0.27, 12.25, 40.03], [-1.8, 12.98, 38.68], [0.26, 12.24, 37.21], [-1.8, 12.98, 35.86], [0.27, 12.24, 34.5], [-1.84, 12.99, 33.02], [0.3, 12.22, 31.81], [-1.62, 12.95, 30.37], [2.06, 2.02, 53.8], [-0.01, 2.75, 52.46], [2.05, 2.02, 51.14], [-0.01, 2.75, 49.67], [2.05, 2.02, 48.36], [-0.01, 2.75, 47.01], [2.05, 2.02, 45.54], [-0.01, 2.75, 44.19], [2.05, 2.02, 42.84], [-0.01, 2.75, 41.37], [2.05, 2.02, 40.03], [-0.01, 2.75, 38.68], [2.05, 2.02, 37.21], [-0.01, 2.75, 35.86], [2.05, 2.02, 34.49], [-0.06, 2.71, 33.01], [2.05, 2.04, 31.86], [-0.15, 2.95, 30.3], [0.58, 4.94, 53.8], [5.29, 5.67, 52.46], [0.58, 4.94, 51.14], [5.28, 5.67, 49.67], [0.57, 4.94, 48.36], [5.28, 5.67, 47.01], [0.57, 4.94, 45.54], [5.28, 5.67, 44.19], [0.57, 4.94, 42.84], [5.28, 5.67, 41.37], [0.57, 4.94, 40.03], [5.28, 5.67, 38.68], [0.57, 4.94, 37.21], [5.28, 5.67, 35.86], [0.56, 4.93, 34.52], [5.27, 5.69, 33.06], [0.55, 4.93, 31.78], [5.28, 5.59, 30.44], [-0.9, 7.86, 53.8], [3.81, 8.59, 52.46], [-0.9, 7.86, 51.14], [3.81, 8.59, 49.67], [-0.9, 7.86, 48.36], [3.81, 8.59, 47.01], [-0.91, 7.86, 45.54], [3.81, 8.59, 44.19], [-0.9, 7.86, 42.84], [3.8, 8.59, 41.37], [-0.9, 7.86, 40.03], [3.81, 8.59, 38.68], [-0.91, 7.86, 37.21], [3.81, 8.59, 35.86], [-0.9, 7.87, 34.51], [3.79, 8.58, 33.04], [-0.92, 7.89, 31.79], [3.78, 8.72, 30.3]], "largest_force_eV_per_A": 0.032}, "notes_on_the_results": {"warnings": ["Alone, the slab of OsAl₂ has states deep in its gap, as a face that isn't fully reconstructed does. Its bare levels, the dipole and the work may therefore be far from a real surface's, and so may the line-up where the crystals hardly bond.", "The joined cell has next to no gap in r²SCAN, so the offsets depend on how the states there are filled."]}, "run_times": ["structure search with the learned potential PET-MAD and D3 (250 atoms): 346 s on 16 vCPUs (AMD EPYC).", "r²SCAN+rVV10 potentials and edges of a bulk crystal in our DFT code, 2 runs (3 to 8 atoms): 3 to 14 s each on 16 vCPUs (AMD EPYC, Intel Xeon).", "HSE06 band edges of a bulk crystal in our DFT code, 2 runs (3 to 8 atoms): 5 to 16 s each on 16 vCPUs (AMD EPYC).", "r²SCAN+rVV10 relaxation of a slab in our DFT code, 3 runs (88 to 250 atoms): 200 to 1,655 s each on 16 vCPUs (Intel Xeon).", "r²SCAN+rVV10 single point of a slab in our DFT code, 3 runs (88 to 250 atoms): 119 to 614 s each on 16 vCPUs (Intel Xeon)."]}